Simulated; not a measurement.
{"formula": "Sc7GaI12", "space_group": "R-3", "property": "magnetic ground state among collinear orders", "method": {"name": "r²SCAN+rVV10", "program": "dft", "known_error": "On insulators without a U in our tests, it told rightly whether a magnet has a net moment or is an antiferromagnet in 124 of 135, missed measured ordered moments by 0.4 μB on average, and gave an order to 9 of 22 that really have none. Its competing phases and elements may have used any of our builds. Put on one zero, their energies agreed within 0.13 meV per atom in nine of ten, but about one magnetic run in fifty ended in another state."}, "notes": ["The moments are spins alone, and a site's is that within a sphere whose radius is about 0.4 of its atom's shortest bond.", "A label such as Sc1 counts that element's sites, in the structure's order.", "The values with spin–orbit coupling rest on a further run, with no atom moved and the spins started along c. All the others leave it out.", "Without a U, the gap in r²SCAN+rVV10 of a compound with moments on an open d shell can be several times too narrow."], "caution": "Some of these results are doubtful; see the notes after them.", "values": {"magnetic_order": "antiferromagnetic", "kind_of_order_is_decided_in_this_method": false, "net_moment_μB_per_formula_unit": 0.0, "site_moments_μB": {"Sc1": [0.47, -0.47], "Sc2": [0.24, -0.24], "Ga": [0.05, -0.05]}, "with_spin_orbit": {"sizes_of_spin_moments_μB": {"Sc": {"from": 0.24, "to": 0.47}}}, "without_it_on_the_same_k_points": {"sizes_of_spin_moments_μB": {"Sc": {"from": 0.24, "to": 0.47}}}, "list_of_orders": [{"order": "the ground state's order (spins opposed in all of the Sc1–Sc2 pairs at 4.14 Å, 2/3 of the Sc2–Sc2 pairs at 4.58 Å and 2/3 at 6.14 Å)", "energy_meV_per_magnetic_atom": -8.5}, {"order": "spins opposed in all of the Sc1–Sc2 pairs at 4.14 Å, none of the Sc2–Sc2 pairs at 4.58 Å and none at 6.14 Å", "energy_meV_per_magnetic_atom": -4.2}, {"order": "spins opposed in none of the Sc1–Sc2 pairs at 4.14 Å, 2/3 of the Sc2–Sc2 pairs at 4.58 Å and 2/3 at 6.14 Å", "energy_meV_per_magnetic_atom": -1.9}, {"order": "parallel spins", "energy_meV_per_magnetic_atom": 0}]}, "structure": {"cell": {"a": 14.91, "c": 10.051}, "sites": [["Sc", "3a", 0, 0, 0], ["Sc", "18f", 0.0459, 0.1611, 0.3523], ["Ga", "3b", 0, 0, 0.5], ["I", "18f", 0.0223, 0.5866, 0.1628], ["I", "18f", 0.0522, 0.1817, 0.8343]], "relaxed_in": "r²SCAN+rVV10", "starting_structure": "a guess, made by putting other elements into another crystal's structure, and relaxing or resizing it with learned potentials"}, "ground_state": {"method": "r²SCAN+rVV10", "program": "dft", "energy_above_hull_meV_per_atom": 0}, "notes_on_the_results": {"notes": ["By their coarse meshes of k-points, the list's energies can be several meV off.", "The magnetic order is undecided, since the lowest states are too close to rank with confidence. One of them has a net moment of 2.0 μB per formula unit, and the values are for another. Spins are parallel out to 3.71 Å, and opposed in all of the Sc1–Sc2 pairs at 4.14 Å and in 2/3 of the Sc2–Sc2 pairs at 4.58 Å. The pairs that I bridges at over 140° are Sc–I–Sc at 6.14 Å (174°), 2/3 opposed.", "This is the lowest state found from 20 collinear starts. The list's distances and energies, per Sc, are from rougher runs with fewer k-points, on the structure relaxed from parallel spins. With the full k-points, and relaxed only where that promised a gain, this state lies 9.0 meV per Sc below parallel spins. Relaxing this order promised next to no gain, so its structure is the one to which the parallel start relaxed. The list leaves out further states, from +3.1 up.", "The ground state's band edges weren't searched for again with spin–orbit coupling, so its gap with that may be too wide."]}}